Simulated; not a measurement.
{"series": "Thermal ALD on β-Mo₂N(001) from Mo(N(CH3)2)4", "what_changes": "the co-reactant", "about": "These values are gathered from the members' own records, and the series may have further members that aren't given here. A pair of members is compared in the methods that have both. The methods disagree on it if two put it in opposite orders, each by more than any stated margin, and it's otherwise too close to tell if one is within that margin. Signs are counted likewise. A percentage is null where the mean size is within the margin. Agreement between methods doesn't show that they're right.", "quantities": [{"quantity": "the width of the film's window of self-limited growth up to 400 °C, in K (25 for each temperature in it)", "methods_and_checks": ["Our own mean-field simulations of thermal ALD on one face of the film, every 25 °C from 50 to 650 °C, with rate constants from plane-wave DFT: rev-vdW-DF2's structures and vibrations, and each functional's single points. Doses are 10 Pa of the precursor for 2 s and 100 Pa of each co-reactant for 10 s. optB88-vdW is close kin to rev-vdW-DF2, and RPBE has no dispersion, which can give a molecule a false barrier to landing. The model has only the film's own surface and buries free carbon only where a quantity says so, so it can miss the decomposition that ends a real window. It assumes that by-products never return, so that an uphill cycle can run, that a dose of Si or B limits itself, and that just one layer of a compound film can react in a cycle, and mixes freely. It also assumes that H and a co-reactant's own species don't crowd the precursor's, though in DFT's layers they do. Many windows rest on that, so a note gives rev-vdW-DF2's value with shared crowding where it differs. Each cycle has its own list of steps, whose choice can change a carbon-bearing precursor's growth hundreds of times, and decide whether there is any. A full layer can jam, since a step's products need their whole size in it, which can give a false lack of growth. Growth can be very sensitive to those sizes: making one residue 7% smaller cut one cycle's a hundredfold, and giving fragments that differ only in H their own sizes, in place of one, moved some onsets by over 200 K, in several functionals alike. Growth counts as the film's where it's near its composition, the precursor doesn't go on depositing with its residues, and no one foreign solid stays favoured, with over one atom a nm² of its foreign elements on the face, through all the doses (in unlimited growth, the precursor's) of the last cycle, or of most of the last ones where they swing. One usually is after some dose, so a real film may be impure. Growth doesn't count as self-limited where a longer dose of the precursor, or of a co-reactant with Al or Zn, was found to raise the deposit steeply, to several layers. All four functionals put every checked deposition from a halide, a carbonyl or RuO4 too far uphill, by about half of its enthalpy's mean size, so a lack of growth, or etching, may be false even where they agree. This model missed our pass mark against published processes (70% of each outcome right, and temperatures within 50 K, better than guessing their median and 75% in order). So did an earlier version, whose cases guided its changes. It ran at its own doses, on flat faces, and is fitted to no case, but wasn't built blind to any. Growth counted, self-limited or not, at any temperature that the paper tried, unless one foreign solid stayed favoured. The figures are rev-vdW-DF2's. Its new cases are too few for a pass. Of 6 processes that grew the metal, it grew it in 3, but all of those are just old cases with one more dose. In 6 that grew an oxide or a nitride, it grew no metal, but nothing else either. For 7 precursors, its temperatures of decomposition were a mean 219 K from the published ones (42% of the absolute temperature; +162 K with its sign), or 120 K (23%; +40 K) if their carbon can become graphite, against 85 K for guessing their median. Many of the published ones are only upper bounds, and one is disputed. On the old cases, which are no test of the changes, it grew the metal in 19 of the 24 that did (RPBE in 4, and rev-vdW-DF2 in 2 if every adsorbate crowds every other), and wrongly in 3 of the 11 that didn't. It was off by 78 K (16%; +58 K) in 18 lowest reported temperatures of growth, against 47 K for guessing, and by 267 K (50%; +255 K) in 8 of decomposition, or 126 K (24%; +37 K) with graphite, against 86 K. Temperatures outside 50 to 650 °C count as those ends, and without graphite 9 of the 15 precursors didn't decompose below 650 °C. Most of the processes that grew the metal burn the ligands of Ru, Rh or Ir, and none confirms the model's growth from a chloride, or of a silicide or an aluminide. The model also missed our pass mark on published processes for Co, Cu, Ni, Pt, W and four nitrides, with no silicide or aluminide among them. They were listed beforehand, but the model was then changed after runs on closely related cycles, and a few weren't calculated. In rev-vdW-DF2 it grew the metal in 13 of 15 that did (7 if every adsorbate crowds every other, and 4 in RPBE), though two of those were only a Cu precursor's own decomposition. The count stayed at 13 until more of nitrogen's steps were added, which made it 14, but that came after these results had been seen, so the gain is no test. It grew the metal in just 2 of 12 more that had been set aside as poorer tests. It grew a conducting nitride in 2 of 10 that did, and only from 450 °C. Of 28 that gave an oxide, another nitride or nothing, it wrongly grew the conductor in 11 (4 with that crowding), and nothing in 14. With O₂ or O₃ as the only co-reactant, all 12 processes of Co, Cu, Ni and W really gave oxides, but it gave the metal in 7. It was off by a mean 122 K (23% of the absolute temperature; +89 K with its sign) in 11 lowest reported temperatures of growth, most of all on the nitrides, against 79 K for guessing their median. In 11 temperatures of decomposition, many only bounds and none on Cu or Ni, it was off by 264 K (51%; +264 K), or 135 K (26%; +84 K) with graphite, against 66 K. Those figures count as 650 °C the 2 that didn't grow below that, and the 7 that didn't decompose (1 with graphite)."], "members": [{"member": "(CH3)2NNH2", "note": "On a nitride the model has only some of the states through which a real cycle may run, and the metal has to lose its halogens and organic ligands before it joins the film. That can decide the outcome, so a lack of growth may be false. The precursor's carbon has no sink in the model's main runs, so any that stays shuts the face, and limits the growth by assumption. A lack of deposition by the precursor alone, or a window's upper end, is therefore no sign that it's stable. In the other limit, if its carbon can also become graphite with no barrier, which may be too easy, the precursor alone first goes on depositing at 300 °C in rev-vdW-DF2. Only bare C atoms and chains become graphite, so any other fragments can jam the face, and delay that by over 100 K. Near or below the simulated amounts of C* and N*, DFT's layers rebuild the face or react, so their saturation is unsure, and a real face may go on reacting.", "rev-vdW-DF2": 0.0, "r²SCAN+rVV10": 0.0, "optB88-vdW": 0.0, "RPBE": 0.0}, {"member": "(CH3)3CNH2", "note": "On a nitride the model has only some of the states through which a real cycle may run, and the metal has to lose its halogens and organic ligands before it joins the film. That can decide the outcome, so a lack of growth may be false. The precursor's carbon has no sink in the model's main runs, so any that stays shuts the face, and limits the growth by assumption. A lack of deposition by the precursor alone, or a window's upper end, is therefore no sign that it's stable. In the other limit, if its carbon can also become graphite with no barrier, which may be too easy, the precursor alone first goes on depositing at 300 °C in rev-vdW-DF2. Only bare C atoms and chains become graphite, so any other fragments can jam the face, and delay that by over 100 K. Near or below the simulated amounts of C*, DFT's layers rebuild the face or react, so their saturation is unsure, and a real face may go on reacting.", "rev-vdW-DF2": 0.0, "r²SCAN+rVV10": 0.0, "optB88-vdW": 0.0, "RPBE": 0.0}, {"member": "H2 and then NH3", "note": "On a nitride the model has only some of the states through which a real cycle may run, and the metal has to lose its halogens and organic ligands before it joins the film. That can decide the outcome, so a lack of growth may be false. In rev-vdW-DF2 a deposit of another composition grows at 175 to 650 °C, which doesn't count as the film. At 175 °C the solids gain 1.0 N for each Mo. The precursor's carbon has no sink in the model's main runs, so any that stays shuts the face, and limits the growth by assumption. A lack of deposition by the precursor alone, or a window's upper end, is therefore no sign that it's stable. In the other limit, if its carbon can also become graphite with no barrier, which may be too easy, the precursor alone first goes on depositing at 300 °C in rev-vdW-DF2. Only bare C atoms and chains become graphite, so any other fragments can jam the face, and delay that by over 100 K. Near or below the simulated amounts of C* and N*, DFT's layers rebuild the face or react, so their saturation is unsure, and a real face may go on reacting.", "rev-vdW-DF2": 0.0, "r²SCAN+rVV10": 0.0, "optB88-vdW": 0.0, "RPBE": 0.0}, {"member": "N2H4", "note": "On a nitride the model has only some of the states through which a real cycle may run, and the metal has to lose its halogens and organic ligands before it joins the film. That can decide the outcome, so a lack of growth may be false. In rev-vdW-DF2 a deposit of another composition grows at 200 to 650 °C, which doesn't count as the film. At 200 °C the solids gain 1.0 N for each Mo. The precursor's carbon has no sink in the model's main runs, so any that stays shuts the face, and limits the growth by assumption. A lack of deposition by the precursor alone, or a window's upper end, is therefore no sign that it's stable. In the other limit, if its carbon can also become graphite with no barrier, which may be too easy, the precursor alone first goes on depositing at 300 °C in rev-vdW-DF2. Only bare C atoms and chains become graphite, so any other fragments can jam the face, and delay that by over 100 K. Near or below the simulated amounts of C* and N*, DFT's layers rebuild the face or react, so their saturation is unsure, and a real face may go on reacting.", "rev-vdW-DF2": 0.0, "r²SCAN+rVV10": 0.0, "optB88-vdW": 0.0, "RPBE": 0.0}, {"member": "NH3", "note": "On a nitride the model has only some of the states through which a real cycle may run, and the metal has to lose its halogens and organic ligands before it joins the film. That can decide the outcome, so a lack of growth may be false. In rev-vdW-DF2 a deposit of another composition grows at 425 to 650 °C, which doesn't count as the film. At 425 °C the solids gain 1.0 N for each Mo. The precursor's carbon has no sink in the model's main runs, so any that stays shuts the face, and limits the growth by assumption. A lack of deposition by the precursor alone, or a window's upper end, is therefore no sign that it's stable. In the other limit, if its carbon can also become graphite with no barrier, which may be too easy, the precursor alone first goes on depositing at 300 °C in rev-vdW-DF2. Only bare C atoms and chains become graphite, so any other fragments can jam the face, and delay that by over 100 K. Near or below the simulated amounts of C* and N*, DFT's layers rebuild the face or react, so their saturation is unsure, and a real face may go on reacting.", "rev-vdW-DF2": 0.0, "r²SCAN+rVV10": 0.0, "optB88-vdW": 0.0, "RPBE": 0.0}, {"member": "NH3 and then H2", "note": "On a nitride the model has only some of the states through which a real cycle may run, and the metal has to lose its halogens and organic ligands before it joins the film. That can decide the outcome, so a lack of growth may be false. In rev-vdW-DF2 a deposit of another composition grows at 175 to 300 and 400 to 625 °C, which doesn't count as the film. At 175 °C the solids gain 1.0 N for each Mo. The precursor's carbon has no sink in the model's main runs, so any that stays shuts the face, and limits the growth by assumption. A lack of deposition by the precursor alone, or a window's upper end, is therefore no sign that it's stable. In the other limit, if its carbon can also become graphite with no barrier, which may be too easy, the precursor alone first goes on depositing at 300 °C in rev-vdW-DF2. Only bare C atoms and chains become graphite, so any other fragments can jam the face, and delay that by over 100 K. Near or below the simulated amounts of C* and N*, DFT's layers rebuild the face or react, so their saturation is unsure, and a real face may go on reacting.", "rev-vdW-DF2": 0.0, "r²SCAN+rVV10": 0.0, "optB88-vdW": 0.0, "RPBE": 0.0}], "agreement": {"margin": 25.0, "all methods but RPBE": {"on_each_member's_sign": {"agree": 0, "disagree": 0, "too_close_to_tell": 6}, "on_each_pair's_order": {"agree": 0, "disagree": 0, "too_close_to_tell": 15}}, "all methods": {"on_each_member's_sign": {"agree": 0, "disagree": 0, "too_close_to_tell": 6}, "on_each_pair's_order": {"agree": 0, "disagree": 0, "too_close_to_tell": 15}}, "r²SCAN+rVV10 against rev-vdW-DF2": {"on_each_member's_sign": {"agree": 0, "disagree": 0, "too_close_to_tell": 6}, "on_each_pair's_order": {"agree": 0, "disagree": 0, "too_close_to_tell": 15}, "mean_difference": 0.0, "mean_absolute_difference_as_percent_of_the_mean_size": null, "mean_absolute_difference_in_changes_between_members_as_percent_of_their_mean_size": null}, "optB88-vdW against rev-vdW-DF2": {"on_each_member's_sign": {"agree": 0, "disagree": 0, "too_close_to_tell": 6}, "on_each_pair's_order": {"agree": 0, "disagree": 0, "too_close_to_tell": 15}, "mean_difference": 0.0, "mean_absolute_difference_as_percent_of_the_mean_size": null, "mean_absolute_difference_in_changes_between_members_as_percent_of_their_mean_size": null}, "RPBE against rev-vdW-DF2": {"on_each_member's_sign": {"agree": 0, "disagree": 0, "too_close_to_tell": 6}, "on_each_pair's_order": {"agree": 0, "disagree": 0, "too_close_to_tell": 15}, "mean_difference": 0.0, "mean_absolute_difference_as_percent_of_the_mean_size": null, "mean_absolute_difference_in_changes_between_members_as_percent_of_their_mean_size": null}}}]}